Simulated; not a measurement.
{"formula": "Mg31ZnO32", "space_group": "Pm-3m", "property": "dielectric response", "method": {"name": "r²SCAN perturbation theory, at 0 K", "program": "dft", "known_error": "In our tests against measurements, in r²SCAN, electronic permittivities of main-group and closed-shell compounds were typically 4% too high (65 crystals), and static ones under 20 were 4% off (85, mostly measured at room temperature)."}, "notes": ["But for a few atoms, the crystal's cell is nearly 32 copies of a smaller one. The smaller cell's bands and phonon branches are folded into this one's zone, so a gap may be direct, or a state or mode lie at Γ, only by that folding.", "The indices and the reflectance, at normal incidence, hold well below the gap and above the vibrations, and the polarisability is by Clausius and Mossotti's relation.", "Tensors have x along a and y in the plane of a and b, and a Born tensor is that of the atom at its site's listed position, with a row for each direction of the field. An element's sites are numbered in the structure's order.", "The listed frequencies are harmonic, at Γ and transverse, with each degenerate set given once. Stability away from Γ wasn't calculated.", "The remaining notes are on the crystal's structure and ground state.", "The gap in r²SCAN is typically 20 to 30% too narrow, by our tests."], "structure": {"cell": {"a": 8.413}, "sites": [["Mg", "1a", 0, 0, 0], ["Mg", "3c", 0, 0.5, 0.5], ["Mg", "3d", 0.5, 0, 0], ["Mg", "12i", 0, 0.2501, 0.2501], ["Mg", "12j", 0.5, 0.2501, 0.2501], ["Zn", "1b", 0.5, 0.5, 0.5], ["O", "6e", 0.2499, 0, 0], ["O", "6f", 0.2472, 0.5, 0.5], ["O", "8g", 0.2502, 0.2502, 0.2502], ["O", "12h", 0.2498, 0.5, 0]], "relaxed_in": "r²SCAN", "starting_structure": "a guess, made by putting other elements into another crystal's structure, and relaxing or resizing it with learned potentials"}, "values": {"static_permittivity": 10.0, "electronic_permittivity": 3.04, "ionic_permittivity": 7.0, "refractive_index": 1.74, "principal_refractive_indices": [1.744, 1.744, 1.744], "birefringence": 0.0, "reflectance_below_the_gap": 0.074, "electronic_polarisability_Å3_per_formula_unit": 57.6, "static_permittivity_tensor": [[10.0, 0, 0], [0, 10.0, 0], [0, 0, 10.0]], "electronic_permittivity_tensor": [[3.04, 0, 0], [0, 3.04, 0], [0, 0, 3.04]], "born_charges_e": [{"site": "Mg1", "mean": 1.98}, {"site": "Mg2", "mean": 2.02, "tensor": [[2.11, 0, 0], [0, 1.97, 0], [0, 0, 1.97]]}, {"site": "Mg3", "mean": 1.98, "tensor": [[1.97, 0, 0], [0, 1.98, 0], [0, 0, 1.98]]}, {"site": "Mg4", "mean": 1.98, "tensor": [[1.99, 0, 0], [0, 1.98, 0], [0, 0, 1.98]]}, {"site": "Mg5", "mean": 1.98, "tensor": [[1.96, 0, 0], [0, 1.98, 0.06], [0, 0.06, 1.98]]}, {"site": "Zn", "mean": 2.18}, {"site": "O1", "mean": -1.98, "tensor": [[-1.98, 0, 0], [0, -1.99, 0], [0, 0, -1.99]]}, {"site": "O2", "mean": -2.01, "tensor": [[-2.2, 0, 0], [0, -1.92, 0], [0, 0, -1.92]]}, {"site": "O3", "mean": -1.98, "tensor": [[-1.98, -0.01, -0.01], [-0.01, -1.98, -0.01], [-0.01, -0.01, -1.98]]}, {"site": "O4", "mean": -1.99, "tensor": [[-1.98, 0, 0], [0, -1.97, 0], [0, 0, -2.02]]}], "infrared_active_frequencies_cm-1": [166, 236, 272, 289, 309, 327, 342, 366, 376, 396, 408, 422, 425, 449, 461, 502, 542, 556, 588, 626], "permittivity_that_each_adds": [0.12, 0.05, 0.0, 0.0, 0.01, 0.01, 0.05, 0.02, 0.02, 6.3, 0.41, 0.0, 0.0, 0.0, 0.0, 0.0, 0.0, 0.0, 0.0, 0.0], "other_optical_frequencies_cm-1": [219, 220, 222, 264, 266, 267, 267, 277, 278, 293, 321, 324, 325, 325, 325, 328, 343, 349, 357, 365, 365, 372, 374, 375, 377, 379, 379, 380, 414, 415, 415, 420, 421, 421, 422, 445, 447, 448, 450, 459, 461, 461, 462, 503, 504, 505, 551, 578, 583, 594, 595, 597, 597, 630, 631], "highest_polar_longitudinal_frequency_cm-1": 715}, "ground_state": {"method": "r²SCAN", "program": "dft", "energy_above_hull_meV_per_atom": 3, "magnetic_order": "none"}, "notes_on_the_results": {"notes": ["Of the 7.00 that the ions add to the mean permittivity, 6.30 comes from the vibration at 396 cm⁻¹ (kinetic energy 57% O and 42% Mg). The lowest vibration that adds 0.1 or more is at 166 cm⁻¹ (81% Zn and 13% Mg), and adds 0.12. The polar vibrations' mean frequency, weighted by what each adds and taken over inverse squares, is 378 cm⁻¹.", "The lowest optical vibration's kinetic energy is 81% Zn and 13% Mg, and the highest one's 70% O and 30% Mg.", "The structure's symmetry forbids piezoelectricity."]}, "run_times": {"this_property": ["r²SCAN DFPT Γ-point phonons, permittivity and Born charges with their ground state (64 atoms, 3×3×3 k-mesh, further k-points of its own for the field's response): 2.7 min on 16 vCPUs (AMD EPYC)."]}}